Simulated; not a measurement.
{"property": "local vibrational modes of a defect", "host": "rutile SnO₂", "formula": "SnO2", "defect": "a vacancy of O paired with an interstitial H", "symbol": "v_O–H_i", "charge": "+1", "space_group_of_the_host": "P4_2/mnm", "series": ["Local modes of an interstitial H paired with another defect, in rutile SnO₂", "Local modes of v_O–H_i in rutile SnO₂, by charge", "Local modes of v_O–H_i(+1) across hosts"], "method": "Every value is calculated by DFT, and not measured, in the plane-wave PAW program VASP 6.6.1, and is in the meta-GGA r²SCAN unless it's under another method's name. The cell has 72 sites, on the lattice of r²SCAN in our DFT code, with one mean-value k-point, a cutoff of 500 eV and the PAW files H_GW, O_GW_new and Sn_d. Its charge has a uniform background, and its forces no correction for that. Each run began with a rough one in PBEsol, from neutral atoms, whose mismatch in charge can set off a BRMIX warning there. The form and spin that it starts from were the lowest at this charge in HSE06, in a search of many sites, shapes and spins in our DFT code, on an earlier build, in which this charge is stable for some Fermi levels. That leaves out states whose carrier spreads into the host's bands. Such a search misses a lower form in about 4% of cases. r²SCAN relaxed that start, and moved the light atom (H#1) by ±0.02 Å along three axes. The other force constants began as the perfect supercell's in r²SCAN, with guessed springs for new bonds. Those that a local mode needs were then calculated, by further moves along it, until at least 95% of it lay along calculated moves. That analysis is by our own code. To compare methods, the screened hybrid HSE06 and the GGAs PBEsol and RPBE were each set to relax the defect in that cell, and to move it there along the highest of those modes, up to three (only the highest of a degenerate set), allowing for a small change in their shape. All keep that one lattice. Each method's own would change its values. There is no dispersion term, spin–orbit coupling, temperature or zero-point expansion of the lattice.", "lab_check": "For modes of H, r²SCAN passed a check against 43 measured lines, mostly stretches, in Si, Ge, III–V and II–VI compounds and oxides. Taking the anharmonic fundamental where one is given, it was 3.3% off on average and 12% at worst, and its changes between defects in one host were 15% off, with the right sign in all 61 that were over 3%. Ten of those stretches have only a harmonic value, which was 5% too high on average. With the same anharmonic shifts, HSE06 was about 4% off (mostly too high), PBEsol 6% (mostly too low) and RPBE 3%. Over both H and heavier atoms, 45 isotope shifts were 4.6% off. Most of the measured lines were read in abstracts, reviews and tables, and no mode in a gap of the host's bands was among them.", "known_error": "In 95 defects in oxides, nitrides and other crystals with wide gaps, a cell of about twice this size changed local modes by 0.5% on average and 2.6% at most, but for one that relaxed otherwise. A 2×2×2 k-mesh changed those of about 120 defects by 0.2% on average and 3% at most. Harder PAW files at 950 eV changed 115 defects' modes by 0.5% on average and 7% at most. Moving every atom changed three defects' by at most 0.2%. A mode near a band's edge can count as local in one cell and not in another, and one can be missed if it's weakly localised, above all in a gap, or if it lies mostly on a displaced neighbour. Under 1,000 cm⁻¹ HSE06's values, which come from its forces, are now and then rough. ", "definitions": "A local mode here lies outside the perfect crystal's phonon bands (over 1% above their top, or in a gap and 2.5% clear of them), and has at least 30% of its kinetic energy on the light atoms and their neighbours. The defect's other atoms may have modes of their own, which are given apart, and only where they were calculated and lie over 2% above the bands. The point group is that of the atoms within about 3 Å of the defect, to 0.05 Å. Modes that it makes degenerate are given as one, at their mean, since the cell's shape and its k-points can split them, and can lower the point group too. Wavenumbers are harmonic unless they're called anharmonic, and are for each element's commonest isotope. Whether a mode shows in infrared absorption or Raman scattering isn't calculated. A light atom's force constants and own wavenumbers are with every other atom held, along its three principal axes, and aren't lines of a spectrum. Its quartiles are those of the wavenumbers among which its kinetic energy along that axis is shared once all atoms move. Inside the host's bands these are rough, since they rest mostly on the perfect crystal's force constants, and are no sharp lines. A small v is a vacancy.", "notes": ["The perfect host's force constants were calculated with the PAW file Sn_d_GW in place of Sn_d.", "In the search the H simply filled the vacancy's site, so this is substitutional H."], "structure_in_r²SCAN": {"shape": "One H lies on a 3-fold site of O, with 3 Sn at 2.11 to 2.19 Å.", "point_group": "C2v", "atoms_Å": {"H#1": "0.000 0.000 0.000", "Sn#2": "-0.942 0.946 -1.639", "Sn#3": "-0.940 0.947 1.641", "Sn#4": "1.557 -1.543 0.002", "O#5": "-1.795 1.819 0.001"}, "largest_force_left_eV/Å": 0.005}, "electrons_in_r²SCAN": {"net_spin_μB": 0, "least_gap_within_one_spin_at_the_k_point_eV": 3.12, "energies_of_other_net_spins_above_it_unrelaxed_eV": {"2 μB": 3.09}}, "top_of_the_host's_phonon_bands_in_r²SCAN": "774 cm⁻¹, from the force constants of a perfect cell of 120 sites. Those lack the long-range field of the longest longitudinal optical waves, which may lie higher, or in a gap. Without that field a gap among the optical bands can also close, and a mode in it then isn't listed.", "local_modes": [{"r²SCAN_wavenumber_cm⁻¹": 1085, "degeneracy": 1, "lies": "40% above the host's phonon bands", "shares_of_its_kinetic_energy": {"H#1": 0.92, "O#5": 0.04}, "moves_for_a_longest_of_1": {"H#1": "0.70 -0.71 0.00"}, "changes_of_bonds_with_those_moves": {"H#1–Sn#2": 0.63, "H#1–Sn#3": 0.63, "H#1–Sn#4": -1.0, "H#1–O#5": 1.05}, "direction_of_H#1's_move": "90° from the c axis", "isotopes_in_r²SCAN": [{"change": "D in place of H at H#1", "wavenumber_cm⁻¹": 813, "shift_cm⁻¹": -271.6, "ratio_of_H's_to_D's": 1.334}, {"change": "¹⁸O in place of ¹⁶O at O#5", "wavenumber_cm⁻¹": 1083, "shift_cm⁻¹": -2.0}], "by_method_cm⁻¹": {"r²SCAN": 1085, "HSE06": 1080, "PBEsol": 1061, "RPBE": 1109}, "methods'_range_as_%_of_their_mean": 4.5}, {"r²SCAN_wavenumber_cm⁻¹": 866, "degeneracy": 1, "lies": "12% above the host's phonon bands", "shares_of_its_kinetic_energy": {"H#1": 0.8, "O#5": 0.02}, "moves_for_a_longest_of_1": {"H#1": "0.00 0.00 1.00"}, "changes_of_bonds_with_those_moves": {"H#1–Sn#2": 0.77, "H#1–Sn#3": -0.77}, "direction_of_H#1's_move": "0° from the c axis", "isotopes_in_r²SCAN": [{"change": "D in place of H at H#1", "no_value": "It then mixes with other modes, or no longer counts as local."}], "by_method_cm⁻¹": {"r²SCAN": 866, "HSE06": 870, "PBEsol": 848, "RPBE": 884}, "methods'_range_as_%_of_their_mean": 4.2}, {"r²SCAN_wavenumber_cm⁻¹": 796, "degeneracy": 1, "lies": "3% above the host's phonon bands, but so near them that the longest longitudinal optical waves, which the cell lacks, may reach it", "shares_of_its_kinetic_energy": {"H#1": 0.94}, "moves_for_a_longest_of_1": {"H#1": "-0.71 -0.70 0.00"}, "direction_of_H#1's_move": "90° from the c axis", "isotopes_in_r²SCAN": [{"change": "D in place of H at H#1", "no_value": "It then mixes with other modes, or no longer counts as local."}], "by_method_cm⁻¹": {"r²SCAN": 796, "HSE06": 785, "PBEsol": 720, "RPBE": 763}, "methods'_range_as_%_of_their_mean": 10.0}], "light_atoms_in_r²SCAN": [{"atom": "H#1", "neighbours_Å": {"Sn#2": 2.114, "Sn#3": 2.115, "Sn#4": 2.192, "O#5": 2.555}, "principal_axes": [{"axis": "-0.70 0.71 0.01", "force_constant_eV/Å²": 4.11, "own_wavenumber_cm⁻¹": 1053, "quartiles_cm⁻¹": [1080, 1080, 1080]}, {"axis": "0.00 -0.01 1.00", "force_constant_eV/Å²": 2.49, "own_wavenumber_cm⁻¹": 819, "quartiles_cm⁻¹": [870, 870, 870]}, {"axis": "0.71 0.70 0.00", "force_constant_eV/Å²": 2.28, "own_wavenumber_cm⁻¹": 784, "quartiles_cm⁻¹": [800, 800, 800]}], "harmonic_zero_point_energy_saved_by_D_meV": 48}], "bonds_by_method_Å": {"mean from H#1 to Sn#2, Sn#3 and Sn#4": {"r²SCAN": 2.14, "HSE06": 2.151, "PBEsol": 2.137, "RPBE": 2.119}}, "host_crystal": {"primitive_cell_Å": ["0.0000 0.0000 3.2007", "4.7596 0.0000 0.0000", "0.0000 4.7596 0.0000"], "supercell_matrices": {"72 sites": [[-3, 0, 0], [1, -2, 0], [0, 1, 2]]}}, "run_times": ["r²SCAN relaxation, force constants and local modes, in VASP, in the small cell (72 atoms): 1,898 s on 16 vCPUs (Intel Xeon).", "HSE06 relaxation and displacements, in VASP, in the small cell (72 atoms): 2,783 s on 32 vCPUs (Intel Xeon).", "PBEsol relaxation and displacements, in VASP, in the small cell (72 atoms): 390 s on 16 vCPUs (AMD EPYC).", "RPBE relaxation and displacements, in VASP, in the small cell (72 atoms): 267 s on 16 vCPUs (AMD EPYC).", "r²SCAN single point at another spin, in VASP, in the small cell (72 atoms): 154 s on 16 vCPUs (AMD EPYC)."]}